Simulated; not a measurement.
{"property": "ideal biaxial strength", "host": "MoSi2", "host_structure": "C11b", "load": "biaxial tension in (0 0 1)", "series": ["Ideal strengths of C11b MoSi2", "The ideal strength of C11b crystals in biaxial tension in (0 0 1)"], "definition": "The crystal is stretched equally along x and y, in (0 0 1), as in a strained film. It is free along the normal, and its atoms relax. The stress is the mean of xx and yy. The x axis is along [1 0 0]. The ideal strength is the first peak of the true stress against the engineering strain, along a path that keeps the cell's periodicity and the symmetry that the load leaves. It is an upper bound for a crystal with no defects, and real ones usually fail far below it.", "method": "r²SCAN, PBEsol and RPBE each relaxed the crystal and followed its own path, in VASP 6.6.1 (a patched build), in a cell of 3 atoms with 4,000 k-points and Methfessel–Paxton smearing of 0.2 eV. All values are from plane waves to 600 eV and the PAW datasets Mo_sv_GW and Si. Stresses were corrected for the basis's Pulay stress. An optimiser of ours relaxed whatever the load's symmetry leaves free, until what was left should change the stress by about 1% or 0.02 GPa, though a point, even the peak, can be some 6% high where the crystal is about to give way. The highest point was then nudged, within that symmetry, and relaxed again more tightly. A fall of under 2% or 0.12 GPa isn't counted as a peak. The peak is the highest calculated point, so its strain can be off by half a step, and its stress can be about 2% low. The runs had no spin, and at the highest stress a start from parallel moments found no lower state. r²SCAN's path was tested near its highest stress, and further back if it was unstable there. The test took the phonons by finite displacements (Phonopy), at the 8 wavevectors of a supercell of 24 atoms with 216 k-points, and long waves in every direction from the elastic constants under that stress. It misses instabilities at other wavevectors, and any that has healed by that strain. Wavevectors are in the conventional cell's reciprocal vectors. There is no spin–orbit coupling, zero-point motion or temperature.", "known_errors": "Values of this sort haven't been checked against measurements. In a sample of cases, a finer k-mesh with less smearing moved most peaks by under 1%, but several metals' by up to 7%. Where a curve pauses, the mesh can also decide whether that pause counts as the first peak, and so change the value severalfold. Single points in a second code, our DFT code, on the same structures gave most peak stresses within 2%, and all over 1 GPa within 6%. A metal's first slope is less certain than its peak. ", "peak_stress_GPa": {"r2SCAN": 34.2, "PBEsol": 35.4, "RPBE": 31.3}, "agreement": "The methods span 4.1 GPa, or 12% of their mean size.", "strain_at_the_peak_percent": {"r2SCAN": 14.0, "PBEsol": 16.0, "RPBE": 14.0}, "how_the_path_ends": {"r2SCAN, PBEsol and RPBE": "The stress passes through a smooth peak."}, "earlier_instability": "In r²SCAN no tested phonon or long wave is clearly unstable at a strain of 12.0%, where the stress is 97% of its highest.", "peak_stress_over_modulus_under_this_load_r2SCAN": 0.068, "unstrained_crystal": {"space_group": "I4/mmm (139)", "conventional_cell_to_which_the_indices_refer": {"r2SCAN": {"a_ang": 3.202, "c_ang": 7.817}, "PBEsol": {"a_ang": 3.192, "c_ang": 7.824}, "RPBE": {"a_ang": 3.23, "c_ang": 7.899}}, "modulus_under_this_load_from_the_elastic_constants_r2SCAN_GPa": 501, "the_same_from_a_parabola_through_the_path's_first_three_points_r2SCAN_GPa": 501, "structure_r2SCAN": {"cell_ang": [[-1.601, 1.601, 3.909], [1.601, -1.601, 3.909], [1.601, 1.601, -3.909]], "atoms_ang": ["Mo 0.000 0.000 0.000", "Si 0.000 0.000 2.621", "Si 0.000 0.000 5.196"]}}, "path_r2SCAN": {"columns": ["strain_percent", "stress_GPa", "energy_meV_per_atom", "volume_change_percent", "strain_along_z_percent", "the_Si–Si_bond_that_stretches_most_ang"], "rows": ["0.0 | -0.02 | 0.0 | 0.0 | 0.0 | 2.628", "0.8 | 3.86 | 2.6 | 1.3 | -0.3 | 2.643", "2.0 | 9.18 | 15.9 | 3.4 | -0.6 | 2.665", "4.0 | 16.8 | 60.6 | 6.9 | -1.1 | 2.703", "6.0 | 22.9 | 129.6 | 10.5 | -1.6 | 2.741", "8.0 | 27.7 | 218.7 | 14.2 | -2.1 | 2.78", "10.0 | 31.2 | 323.6 | 18.0 | -2.5 | 2.819", "12.0 | 33.3 | 440.1 | 21.6 | -3.1 | 2.859", "14.0 | 34.2 | 563.4 | 25.0 | -3.8 | 2.899", "16.0 | 34.2 | 689.4 | 28.4 | -4.6 | 2.939", "18.0 | 33.3 | 814.9 | 31.7 | -5.4 | 2.978"]}, "tests_of_stability_r2SCAN": {"columns": ["strain_percent", "lowest_phonon", "stiffness_of_the_softest_long_wave_GPa"], "rows": ["12.0 | 0.89 THz at q = (0.5, 0.5, 0) | 69.3"]}, "path_PBEsol_strain_percent_and_stress_GPa": "0.0 0.0; 0.8 3.89; 2.0 9.26; 4.0 17.0; 6.0 23.2; 8.0 28.1; 10.0 31.7; 12.0 34.0; 14.0 35.2; 16.0 35.4; 18.0 34.9; 20.0 33.9", "path_RPBE_strain_percent_and_stress_GPa": "0.0 -0.02; 0.8 3.54; 2.0 8.43; 4.0 15.4; 6.0 21.0; 8.0 25.3; 10.0 28.4; 12.0 30.4; 14.0 31.3; 16.0 31.2; 18.0 30.5", "at_the_highest_stress_r2SCAN": {"space_group": "I4/mmm (139)", "stresses_xx_yy_zz_yz_xz_xy_GPa_tension_positive": [34.2, 34.2, -0.01, 0.0, 0.0, 0.0], "bonds_in_the_cell_with_their_lengths_unstrained_and_here_ang": ["4 Si–Si: 2.63 to 2.90", "8 Mo–Si: 2.60 to 2.86", "2 Mo–Si: 2.62 to 2.54", "1 Si–Si: 2.58 to 2.44"], "structure": {"cell_ang": [[-1.825, 1.825, 3.761], [1.825, -1.825, 3.761], [1.825, 1.825, -3.761]], "atoms_ang": ["Mo 0.000 0.000 0.000", "Si 0.000 0.000 2.540", "Si 0.000 0.000 4.981"]}}, "run_times": ["r²SCAN relaxation of the crystal, in VASP (3 atoms): 440 s on 16 vCPUs (AMD EPYC).", "r²SCAN relaxations along the path, in VASP (3 atoms): 609 s on 16 vCPUs (AMD EPYC).", "r²SCAN single point at the peak, and a trial of moments, in VASP (3 atoms): 250 s on 16 vCPUs (AMD EPYC).", "r²SCAN phonons and stiffness of the unstrained crystal, in VASP (24 atoms): 1,636 s on 32 vCPUs (AMD EPYC).", "r²SCAN phonons and stiffness of the strained crystal, in VASP (24 atoms): 1,212 s on 32 vCPUs (AMD EPYC).", "PBEsol relaxation of the crystal, in VASP (3 atoms): 74 s on 16 vCPUs (AMD EPYC).", "PBEsol relaxations along the path, in VASP (3 atoms): 331 s on 16 vCPUs (AMD EPYC).", "RPBE relaxation of the crystal, in VASP (3 atoms): 117 s on 16 vCPUs (AMD EPYC).", "RPBE relaxations along the path, in VASP (3 atoms): 418 s on 16 vCPUs (AMD EPYC)."]}